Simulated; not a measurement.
{"formula": "Ta4WS8", "space_group": "P6_3/mmc", "property": "Bader charges", "method": {"name": "r²SCAN, with Bader's analysis of the density", "program": "our DFT code", "known_error": "In our tests on over 100 crystals, our DFT code's and VASP's mean charges of an element differed by 0.01 e in the median, and by about 0.3 e at most, in perchlorates, where our DFT code's match a calculation with all the electrons."}, "notes": ["Sites are numbered by element in the order of the structure's list, and are given only where an element's atoms differ by 0.05 e or more.", "A Bader charge is not an oxidation state: in a salt it's usually smaller, and in an alloy it also counts how the atoms share the space.", "Our own script averages the atoms' charges, and gives any maximum of the density on a bond between two like atoms of a non-metal or metalloid to those atoms.", "Electrons between the atoms, as in an electride, count as an atom's unless the density has a maximum there.", "The values leave out spin–orbit coupling.", "The remaining notes are on the crystal's structure and ground state.", "The magnetic orders were compared without spin–orbit coupling, which is strong on W, and can change which is lowest.", "r²SCAN can give a metal moments that are too large, or that the real one lacks, and can choose the wrong order."], "caution": "The crystal's structure or ground state is in some doubt; see the notes after the results.", "structure": {"cell": {"a": 6.642, "c": 12.292}, "sites": [["W", "2a", 0, 0, 0], ["Ta", "2b", 0, 0, 0.25], ["Ta", "6h", 0.4936, 0.9872, 0.25], ["S", "4f", "1/3", "2/3", 0.1196], ["S", "12k", 0.1673, 0.3346, 0.6227]], "relaxed_in": "r²SCAN", "starting_structure": "a guess, made by putting other elements into a known structure and scaling its cell"}, "values": {"mean_charges_e": {"Ta": 1.63, "W": 1.53, "S": -1.01}, "charges_of_unlike_sites_e": {"S1": -0.94, "S2": -1.03}, "mean_basin_volumes_Å3": {"W": 14.2, "Ta": 13.2, "S": 21.0}}, "ground_state": {"method": "r²SCAN", "program": "our DFT code", "energy_above_hull_meV_per_atom": 27, "magnetic_order": "antiferromagnetic"}, "notes_on_the_results": {"notes": ["The remaining notes are on the crystal's structure and ground state.", "A non-collinear magnetic order, of which none was calculated, is likely to be lower.", "The ground state's bands, in r²SCAN, touch or overlap only slightly, and that functional can close a real gap.", "Spin–orbit coupling takes the ground state's density of states at the Fermi level from 0.07 to 0.10 per eV per atom."]}, "run_times": {"this_property": ["Our DFT code, r²SCAN single point with Bader charges (52 atoms, 128 k-points, spin-polarised): 4.4 min on 16 vCPUs (Intel Xeon)."]}}